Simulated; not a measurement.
{"series": "C at the Σ13 (431)[-111] symmetric tilt boundary of bcc metals", "what_changes": "the host", "about": "These values are gathered from the members' own records, and the series may have further members that aren't given here. A pair of members is compared in the methods that have both. The methods disagree on it if two put it in opposite orders, each by more than any stated margin, and it's otherwise too close to tell if one is within that margin. Signs are counted likewise. A percentage is null where the mean size is within the margin. Agreement between methods doesn't show that they're right.", "quantities": [{"quantity": "segregation energy, in eV: the guest's lowest form at the boundary less its lowest in the bulk, so negative where it's bound", "methods_and_checks": ["r²SCAN relaxations, from a learned potential's search, with the other methods as single points on those structures, scaled to their own lattices. They're at 0 K, with one guest in a small periodic cell. In our tests on 14 cases in metals, twice the area moved the lowest segregation energy by 0.04 eV on average (6% of the mean size, and at most 0.20 eV), and the change in the work of separation by 0.05 eV on average (5% of the mean size, and at most 0.39 eV). Harder searches on other potentials found a form over 0.05 eV lower, in the bulk or at the boundary, in none of 40 random cases, and on the faces in 1 of 40. This sort missed its lab check, of segregation energies in metals. Differences between guests' enthalpies in one metal were off by 0.43 eV, or 139% of their measured size. The median of three of our higher-energy boundaries stood for a polycrystal. Ours is the lowest site's energy at 0 K, while a measurement is made hot, and averages over many sites."], "members": [{"member": "Mo", "r²SCAN": -1.77, "PBEsol": -1.77, "RPBE": -1.56}, {"member": "W", "note": "In RPBE, at the boundary, there's no value. Another form or spin state lies over 0.05 eV below r²SCAN's lowest there, in that method.", "r²SCAN": -2.33, "PBEsol": -2.28}], "agreement": {"margin": 0.05, "all methods": {"on_each_member's_sign": {"agree": 2, "disagree": 0}, "on_each_pair's_order": {"agree": 1, "disagree": 0}}, "PBEsol against r²SCAN": {"on_each_member's_sign": {"agree": 2, "disagree": 0}, "on_each_pair's_order": {"agree": 1, "disagree": 0}, "mean_difference": 0.025, "mean_absolute_difference_as_percent_of_the_mean_size": 1.2, "mean_absolute_difference_in_changes_between_members_as_percent_of_their_mean_size": 8.9}}}, {"quantity": "change in the ideal work of separation, in eV for each guest, when the boundary is parted into two free faces, with the guest in its lowest form on or just under either face", "methods_and_checks": ["r²SCAN relaxations, from a learned potential's search, with the other methods as single points on those structures, scaled to their own lattices. They're at 0 K, with one guest in a small periodic cell. In our tests on 14 cases in metals, twice the area moved the lowest segregation energy by 0.04 eV on average (6% of the mean size, and at most 0.20 eV), and the change in the work of separation by 0.05 eV on average (5% of the mean size, and at most 0.39 eV). Harder searches on other potentials found a form over 0.05 eV lower, in the bulk or at the boundary, in none of 40 random cases, and on the faces in 1 of 40. This sort passed its lab check, of the sign of a guest's effect on cohesion in metals. Most of those measurements are loose, and the size of the change is unchecked."], "members": [{"member": "Mo", "r²SCAN": 0.17, "PBEsol": 0.37, "RPBE": 0.12}, {"member": "W", "note": "In RPBE, at the boundary, there's no value. Another form or spin state lies over 0.05 eV below r²SCAN's lowest there, in that method.", "r²SCAN": -0.06, "PBEsol": 0.15}], "agreement": {"margin": 0.05, "all methods": {"on_each_member's_sign": {"agree": 1, "disagree": 1}, "on_each_pair's_order": {"agree": 1, "disagree": 0}}, "PBEsol against r²SCAN": {"on_each_member's_sign": {"agree": 1, "disagree": 1}, "on_each_pair's_order": {"agree": 1, "disagree": 0}, "mean_difference": 0.205, "mean_absolute_difference_as_percent_of_the_mean_size": 178.3, "mean_absolute_difference_in_changes_between_members_as_percent_of_their_mean_size": 4.3}}}]}